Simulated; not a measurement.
{"formula": "Sr6Al7O16", "space_group": "I-43d", "property": "Bader charges", "method": {"name": "r²SCAN, with Bader's analysis of the density", "program": "our DFT code", "known_error": "In our tests on over 100 crystals, our DFT code's and VASP's mean charges of an element differed by 0.01 e in the median, and by about 0.3 e at most, in perchlorates, where our DFT code's match a calculation with all the electrons."}, "notes": ["A Bader charge is not an oxidation state: in a salt it's usually smaller, and in an alloy it also counts how the atoms share the space.", "Our own script averages the atoms' charges, and gives any maximum of the density on a bond between two like atoms of a non-metal or metalloid to those atoms.", "Electrons between the atoms, as in an electride, count as an atom's unless the density has a maximum there."], "structure": {"cell": {"a": 12.351}, "sites": [["Sr", "24d", 0.1068, 0, 0.25], ["Al", "12a", 0.375, 0, 0.25], ["Al", "16c", 0.2339, 0.2339, 0.2339], ["O", "16c", 0.0646, 0.0646, 0.0646], ["O", "48e", 0.0366, 0.0447, 0.6473]], "relaxed_in": "r²SCAN", "starting_structure": "a guess, made by putting other elements into another crystal's structure, and relaxing or resizing it with learned potentials"}, "values": {"mean_charges_e": {"Sr": 1.58, "Al": 2.56, "O": -1.71}, "mean_basin_volumes_Å3": {"Sr": 20.7, "Al": 3.6, "O": 20.1}}, "ground_state": {"method": "r²SCAN", "program": "our DFT code", "energy_above_hull_meV_per_atom": 0, "magnetic_order": "none"}, "notes_on_the_results": {"notes": ["The remaining notes are on the crystal's structure and ground state.", "The ground state's Fermi level lies about 0.9 eV above a gap of about 3.8 eV, with 2 electrons between them for every 58 atoms."]}, "run_times": {"this_property": ["Our DFT code, r²SCAN single point with Bader charges (58 atoms, 5×5×5 k-mesh): 30 s on 16 vCPUs (AMD EPYC)."]}}